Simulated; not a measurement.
{"material": "F-43m GaSb(110) on P-43m Cu₃TaTe₄(110)", "family": "junctions of semiconductors and insulators", "design": {"substrate": "Cu3TaTe4", "film": "GaSb", "fit": 1}, "method": "One abrupt interface between two stoichiometric slabs in vacuum, at 0 K, with the film strained to the substrate. Indices are on the axes of each space group's standard setting. Each crystal was relaxed beforehand in r²SCAN+rVV10 in VASP. The learned potential PET-MAD ranked its faces and endings, and with D3 chose the arrangement, and but for magnetic metals and some other magnets set the film's thinning and inner displacements and each slab's far face, which DFT holds as they are. r²SCAN+rVV10 in our DFT code (PAW, 480 eV, dipole correction) relaxed up to 6 Å on each side of the interface, and the same atoms of each slab alone, for up to three pairs of endings. The values are those of the pair with the highest work of separation less the cost of its two cuts, which is the potential's less what the bare slabs gain in DFT. Band edges are those of the unstrained bulk crystals in HSE06, plus any spin–orbit shift from r²SCAN in VASP, lined up by the atoms' potentials in each slab's middle, and followed to the interface along any field there.", "check_against_measurements": {"summary": "The valence offsets were compared with published measurements on 103 pairs, whatever face was measured, and the conduction offsets on 40, many of them derived from measured gaps. They were 0.91 and 0.93 eV off (root mean square). Half of the valence offsets were within 0.38 eV, but 19 missed by over 1 eV, and the worst by 3.9 eV. Sorted afterwards, those with a face that is said to be made neutral by a partly filled plane, or with a warning of a field, did no better than predicting no change, and those with a gap of over 6 eV were about 1.2 eV off. The work and the dipole are unchecked. About a fifth of the library was added after this comparison: most of its magnets, ordered alloys and semimetals, every crystal of over 24 atoms, and those with Pr, Nd or a noble gas.", "properties": {"valence offset": {"bar": "missed, with a mean error in a change of 0.92 eV, against a bar of 0.35 and 1.76 for predicting no change", "least_change_taken_as_resolved": "0.95 eV"}, "conduction offset": {"bar": "missed, with a mean error in a change of 0.70 eV, against a bar of 0.35 and 1.42 for predicting no change", "least_change_taken_as_resolved": "0.95 eV"}}}, "known_limit": "Our DFT code often warns that a k-mesh, which is shifted off Γ, lacks the crystal's symmetry. For 107 bulk crystals with that warning, the HSE06 gaps were within 0.1 eV of VASP's. Its effect on the slabs is untested.", "warnings": ["Nothing tests how far the two crystals would react in time, or whether this interface could be grown. Other faces, endings or oxygen contents can give very different values."], "caution": "Some of these results are doubtful; see the notes after them.", "substrate": {"formula": "Cu3TaTe4", "space_group": "P-43m", "lattice_lengths_A": [5.907, 5.907, 5.907], "face": "(110)", "cells_in_the_ending": 1, "outer_planes_before_relaxing": "CuTe, CuTaTe₂ at 2.2 Å (the cut goes through a plane of Cu₂Te₂, and leaves it partly filled, with CuTe)", "on_the_relaxed_bare_face": "each element's outermost atom lies at a depth of 0.0 Å for Te, 0.5 Å for Cu and 2.2 Å for Ta", "hse06_gap_eV": 1.63, "r2scan_rvv10_gap_without_spin_orbit_coupling_eV": 1.26, "spin_orbit_coupling_included": true, "bare_ionisation_energy_eV": 4.85, "bare_electron_affinity_eV": 3.22}, "film": {"formula": "GaSb", "space_group": "F-43m", "lattice_lengths_A": [6.11, 6.11, 6.11], "face": "(110)", "cells_in_the_ending": 1, "outer_planes_before_relaxing": "GaSb, GaSb at 2.2 Å", "on_the_relaxed_bare_face": "each element's outermost atom lies at a depth of 0.0 Å for Sb and 0.8 Å for Ga", "note": "The lattice lengths are the unstrained crystal's, and the bare levels the strained film's.", "hse06_gap_eV": 0.61, "r2scan_rvv10_gap_without_spin_orbit_coupling_eV": 0.49, "spin_orbit_coupling_included": true, "bare_ionisation_energy_eV": 4.47, "bare_electron_affinity_eV": 3.86}, "fit": "2 cells of GaSb(110) on 1 of Cu₃TaTe₄(110), with [001] along [001], in 49.4 Å² and 92 atoms; the film is strained by −3.3% and −3.3% in the plane and +2.2% along its normal", "values": {"valence_offset_eV": 0.48, "conduction_offset_eV": -0.54, "work_of_separation_J_per_m2": 0.64, "shortest_distance_across_A": 2.48, "interface_dipole_eV": 0.1, "alignment": "straddling (type I), with the lower conduction edge in GaSb and the higher valence edge in GaSb"}, "standard_errors": {}, "definitions": {"valence_offset_eV": "The film's valence edge less the substrate's.", "conduction_offset_eV": "The film's conduction edge less the substrate's.", "work_of_separation_J_per_m2": "The energy to part the interface into two relaxed slabs, with the film still strained.", "shortest_distance_across_A": "The shortest distance between an atom of the substrate and one of the film.", "interface_dipole_eV": "How far joining raises the film's levels against the substrate's, from where a common vacuum level puts them."}, "search": ["the learned potential PET-MAD, with D3's dispersion, relaxed 32 placings, and has a work of separation of 0.65 J/m² for this one", "Cu₃TaTe₄ ends, before relaxing and in one cell of its face, in CuTe, CuTaTe₂ at 2.2 Å (the cut goes through a plane of Cu₂Te₂, and leaves it partly filled, with CuTe)", "GaSb ends, before relaxing and in one cell of its face, in GaSb, GaSb at 2.2 Å"], "other_endings": [], "bonding": "shortest distance across 2.48 Å (Sb–Cu, the film's atom first); contacts within 1.17 times their covalent radii and 0.7 Å of both atoms' shortest: Sb–Cu 2.0 per nm² at 2.48 Å, Ga–Te 2.0 per nm² at 2.87 Å", "structure": {"cell_A": [[5.907, 0.0, 0.0], [0.0, 8.354, 0.0], [0.0, 0.0, 64.0]], "symbols": "Te Cu Cu Ta Te Te Te Cu Cu Te Cu Ta Te Te Te Cu Cu Te Cu Ta Te Te Te Cu Cu Te Cu Ta Te Te Te Cu Cu Te Cu Ta Te Te Te Cu Cu Te Cu Ta Te Te Cu Te Ga Sb Ga Sb Ga Sb Ga Sb Ga Sb Ga Sb Ga Sb Ga Sb Ga Sb Ga Sb Ga Sb Ga Sb Ga Sb Ga Sb Ga Sb Ga Sb Ga Sb Ga Sb Ga Sb Ga Sb Ga Sb Ga Sb", "substrate_atoms": 48, "positions_from_the_learned_potential_A": [[4.51, 0.06, 7.1], [3.14, 2.04, 7.63], [0.01, 8.35, 9.29], [2.96, 8.34, 9.29], [1.38, 2.21, 9.37], [1.46, 6.2, 9.23], [4.48, 4.18, 11.32], [2.92, 6.25, 11.37], [2.98, 2.08, 11.41], [4.49, 8.33, 11.46], [0.0, 4.18, 13.48], [2.95, 4.18, 13.48], [1.42, 6.34, 13.48], [1.42, 2.01, 13.48], [4.48, 0.0, 15.49], [2.95, 2.09, 15.57], [2.95, 6.27, 15.57], [4.48, 4.18, 15.64], [0.0, 0.0, 17.66], [2.95, 0.0, 17.66], [1.42, 2.16, 17.66], [1.42, 6.19, 17.66], [4.48, 4.18, 19.67], [2.95, 6.27, 19.74], [2.95, 2.09, 19.74], [4.48, 0.0, 19.82], [0.0, 4.18, 21.83], [2.95, 4.18, 21.83], [1.42, 6.34, 21.83], [1.42, 2.01, 21.83], [4.48, 0.0, 23.85], [2.95, 2.09, 23.92], [2.95, 6.27, 23.92], [4.48, 4.18, 24.0], [0.0, 0.0, 26.01], [2.95, 0.0, 26.01], [1.42, 2.16, 26.01], [1.42, 6.19, 26.01], [4.52, 4.17, 28.0], [2.97, 6.25, 28.08], [2.95, 2.09, 28.09], [4.48, 8.35, 28.17], [0.03, 4.14, 30.18], [2.98, 4.16, 30.15], [1.42, 6.34, 30.17], [1.49, 2.01, 30.22], [2.65, 5.79, 32.31], [4.47, 4.05, 32.35], [0.28, 4.11, 56.09], [1.58, 2.02, 56.9], [2.73, 2.03, 54.5], [4.28, 4.12, 54.33], [5.73, 8.29, 52.15], [1.36, 2.02, 52.2], [2.76, 2.02, 49.97], [4.29, 8.28, 49.97], [5.71, 8.29, 47.76], [1.34, 2.02, 47.76], [2.76, 2.02, 45.55], [4.29, 8.28, 45.55], [5.71, 8.29, 43.34], [1.34, 2.02, 43.34], [2.76, 2.02, 41.13], [4.29, 8.28, 41.13], [5.74, 8.3, 38.96], [1.35, 2.04, 38.91], [2.66, 2.05, 36.61], [4.24, 8.33, 36.81], [0.16, 0.09, 34.99], [1.61, 2.02, 34.17], [0.28, 8.29, 56.09], [1.58, 6.2, 56.9], [2.73, 6.21, 54.5], [4.28, 8.3, 54.33], [5.73, 4.11, 52.15], [1.36, 6.2, 52.2], [2.76, 6.2, 49.97], [4.29, 4.11, 49.97], [5.71, 4.11, 47.76], [1.34, 6.2, 47.76], [2.76, 6.2, 45.55], [4.29, 4.11, 45.55], [5.71, 4.11, 43.34], [1.34, 6.2, 43.34], [2.76, 6.2, 41.13], [4.29, 4.11, 41.13], [5.71, 4.11, 38.93], [1.35, 6.2, 38.92], [2.77, 6.18, 36.68], [4.3, 4.08, 36.72], [0.09, 4.06, 34.72], [1.43, 6.28, 34.43]], "relaxed_positions_A": [[4.51, 0.06, 7.1], [3.14, 2.04, 7.63], [0.01, 8.35, 9.29], [2.96, 8.34, 9.29], [1.38, 2.21, 9.37], [1.46, 6.2, 9.23], [4.48, 4.18, 11.32], [2.92, 6.25, 11.37], [2.98, 2.08, 11.41], [4.49, 8.33, 11.46], [0.0, 4.18, 13.48], [2.95, 4.18, 13.48], [1.42, 6.34, 13.48], [1.42, 2.01, 13.48], [4.48, 0.0, 15.49], [2.95, 2.09, 15.57], [2.95, 6.27, 15.57], [4.48, 4.18, 15.64], [0.0, 0.0, 17.66], [2.95, 0.0, 17.66], [1.42, 2.16, 17.66], [1.42, 6.19, 17.66], [4.48, 4.18, 19.67], [2.95, 6.27, 19.74], [2.95, 2.09, 19.74], [4.48, 0.0, 19.82], [0.0, 4.18, 21.83], [2.95, 4.18, 21.83], [1.42, 6.34, 21.83], [1.42, 2.01, 21.83], [4.48, 0.0, 23.85], [2.95, 2.09, 23.92], [2.95, 6.27, 23.92], [4.48, 4.18, 24.0], [0.0, 0.0, 26.01], [2.95, 0.0, 26.01], [1.42, 2.16, 26.01], [1.42, 6.19, 26.01], [4.51, 4.16, 27.99], [2.98, 6.25, 28.09], [2.95, 2.09, 28.09], [4.48, 8.36, 28.18], [0.01, 4.16, 30.17], [2.98, 4.16, 30.14], [1.42, 6.34, 30.18], [1.47, 2.03, 30.22], [2.66, 5.82, 32.3], [4.45, 4.07, 32.34], [0.27, 4.12, 56.1], [1.57, 2.03, 56.91], [2.72, 2.04, 54.51], [4.27, 4.13, 54.34], [5.72, 8.3, 52.16], [1.35, 2.03, 52.21], [2.75, 2.03, 49.98], [4.28, 8.29, 49.98], [5.7, 8.29, 47.77], [1.33, 2.03, 47.77], [2.75, 2.03, 45.56], [4.28, 8.29, 45.56], [5.7, 8.29, 43.35], [1.33, 2.03, 43.35], [2.75, 2.03, 41.15], [4.28, 8.29, 41.15], [5.74, 8.3, 38.98], [1.34, 2.04, 38.92], [2.65, 2.03, 36.62], [4.24, 8.32, 36.82], [0.15, 0.09, 34.99], [1.63, 2.01, 34.15], [0.27, 8.3, 56.1], [1.57, 6.21, 56.91], [2.72, 6.22, 54.51], [4.27, 8.31, 54.34], [5.72, 4.12, 52.16], [1.35, 6.21, 52.21], [2.75, 6.21, 49.98], [4.28, 4.12, 49.98], [5.7, 4.12, 47.77], [1.33, 6.21, 47.77], [2.75, 6.21, 45.56], [4.28, 4.12, 45.56], [5.7, 4.12, 43.35], [1.33, 6.21, 43.35], [2.75, 6.21, 41.15], [4.28, 4.12, 41.15], [5.7, 4.12, 38.94], [1.35, 6.19, 38.91], [2.77, 6.18, 36.67], [4.29, 4.07, 36.71], [0.12, 4.05, 34.75], [1.43, 6.28, 34.41]], "largest_force_eV_per_A": 0.027}, "notes_on_the_results": {"warnings": ["Cu₃TaTe₄'s bare levels, and so the dipole, are those of its partly filled plane, and may be far from a real surface's. So may the line-up, where the crystals hardly bond."]}, "run_times": ["structure search with the learned potential PET-MAD and D3 (92 atoms): 236 s on 16 vCPUs (AMD EPYC).", "r²SCAN+rVV10 potentials and edges of a bulk crystal in our DFT code, 2 runs (2 to 8 atoms): 4 to 8 s each on 16 vCPUs (AMD EPYC).", "HSE06 band edges of a bulk crystal in our DFT code, 2 runs (2 to 8 atoms): 8 to 18 s each on 16 vCPUs (AMD EPYC).", "r²SCAN+rVV10 relaxation of a slab in our DFT code, 3 runs (44 to 92 atoms): 52 to 245 s each on 16 vCPUs (AMD EPYC).", "r²SCAN+rVV10 single point of a slab in our DFT code, 3 runs (44 to 92 atoms): 34 to 243 s each on 16 vCPUs (AMD EPYC)."]}